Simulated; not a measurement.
{"film": "amorphous In–Zn oxide (In:Zn = 1:5)", "defect": "two H in an oxygen vacancy", "series": "Pairs of H in oxygen vacancies in amorphous In–Zn oxide (In:Zn = 1:5), from site to site", "method": "Plane-wave PAW DFT in our DFT code, at the one k-point (¼, ¼, ¼) and at the film's own fixed lattice. r²SCAN found the structures, with the middle of a smooth cutoff at 330 eV in the searches and then at 540 eV. HSE06, DD-PBE0 and HISS are single points at those structures, at 510 eV. DD-PBE0 has 1/ε∞ = 0.253 of exact exchange, by the film's calculated ε∞, and HISS is a double range-separated hybrid. An even number of electrons was relaxed without spin, and then tested for a lower magnetic state in r²SCAN, but in the hybrids only at saddles with a narrow gap. \"HSE06, relaxed\" is no single point, but has each structure converged again in HSE06. At each charge DFT relaxed starting structures about the site, and for a full shell that stayed there a learned potential proposed more. The lowest form at the site was taken, which needn't be the lowest in the cell. Where hops were searched, it then settled, step by step, into any lower minimum that it reaches with its electrons kept, either over less than 0.2 eV or, if that minimum is no hop away, by a way no higher than its lowest hop. Values are for the settled form unless they say otherwise. At charge 0 only forms with both H on metals were searched, and others may lie lower. At +2, which was searched less widely, the pair is H₂, or one H on metal with a hydroxyl near it. A hop moves an O or H by over 1.5 Å to another site, or changes what an H is bonded to. It keeps any trapped electrons at every minimum and saddle on its way, and in r²SCAN has a barrier back of at least 0.15 eV. Its barrier is r²SCAN's highest saddle over the start, with no zero-point energy or correction for images. Where it has several, those within 0.1 eV of that one were tested too, and some lower ones, as where its prefactor is large. Its rate adds the waiting time over any of them that lengthens the wait by a quarter or more in some method. An untested one may still be the slowest. A rate is along that one way, and counts no time in any minimum but the start. A hop's end may fall further. A single hop may be undone, so these aren't the activation energies of diffusion. Climbing-image nudged elastic bands (NEBs) ran towards the likeliest neighbouring minima. A saddle was sought at each hump, and any that converged was relaxed down both sides, until saddles, or NEBs with no hump, joined the two ends, or a few rounds had run. The lowest hops found are given, with each sort of end in turn. Rates are from harmonic transition-state theory with quantum modes and no thermal expansion, times Skodje and Truhlar's tunnelling factor for a parabolic barrier. A prefactor is one saddle's rate divided by exp(−barrier/kT), so it includes the zero-point energy, which the barrier leaves out. Every method's rate has r²SCAN's prefactor, in which any other mode within 15 cm⁻¹ of zero counts as 15. The modes are the whole cell's, at the lower cutoff. Structures and charges are r²SCAN's. In, Ga and Zn count as bonded to O within 2.65, 2.35 and 2.5 Å, and to H within 2.45, 2.2 and 2.25. A bond to O is broken or made if it passes that by 0.15 Å on both sides. Coordinates are in Å from the O, the vacant site, the H or the middle of two H.", "film's_making": "The film is modelled by 6 cubic, periodic and stoichiometric cells of 150 atoms, with no surface and no hydrogen of their own. A learned potential cooled each from a melt, at 30 K/ps from 1,900 to 700 K, at no pressure. Most compositions were cooled more slowly, but those like this one then tend to crystallise. 2 more of this film's cells were dropped for beginning to crystallise. r²SCAN relaxed the cells to zero pressure, though a cube keeps a shear stress of about 1 GPa, and aged them: it put a vacancy (neutral, and +2) or a proton at each O, or a hydride beside each metal atom, relaxed, undid that and relaxed again, and kept any form that was over 0.04 eV lower with no O–O or metal–metal bond. A wider search can still find lower ones. A sputtered or ALD film isn't made so, and its structure may differ.", "known_errors": "At 34 sites r²SCAN's search was repeated with twice the effort and another seed. Of their 50 lowest barriers, 37 stayed within 0.05 eV. The rest moved by a median of 24%, and three several-fold, mostly as the defect began in another form. At the full cutoff and with opposite finite differences, 12 hops' r²SCAN prefactors moved by 0.08 of a decade (root mean square; 20%), but the harmonic approximation itself wasn't tested. Converged again in cells eight times as large, in r²SCAN at the lower cutoff, 61 barriers moved by 0.10 eV (root mean square; 12% of their mean), and most where the defect rearranges the film widely. Nine more had saddles whose filled level lay over r²SCAN's conduction edge or within 0.3 eV of it, and at least four of those ionised. Even with their electrons kept at the defect, the nine fell by 25% on average (17% in HSE06 at those structures), and two by over 75%. At the same structures, 31 r²SCAN barriers differed in VASP by 0.05 eV (root mean square; 6%). Against the RPA at the same structures, 36 barriers of defects with H were on average 12% lower in r²SCAN, and 7 to 8% in HSE06 and DD-PBE0, while HISS's scattered by 12%. For 24 of bare vacancies, the root mean square difference was 5% in HSE06 and DD-PBE0, 10% in r²SCAN and 14% in HISS.", "lab_check": "We found no measured barrier or rate that is known to be this defect's, so these values are unchecked. Models of films' anneals and transistors' drift that were built on like calculations have missed their tests against measurements.", "cell": {"atoms": "In12 Zn60 O78", "side_Å": 12.24, "film's_density_g/cm³": 5.92}, "site": "cell 2, site 143 (InZn3), an O that was chosen at random, apart from its cell's others", "charges": [{"charge": "0", "start": {"vacant_O_site_in_the_perfect_film": {"its_metals_(and_how_many_O_each_has)": "Zn at 1.96 Å (4 O), Zn at 1.98 Å (4 O), Zn at 2.00 Å (4 O), In at 2.23 Å (5 O)", "Bader_charge_e": -1.28, "electron's_potential_energy_over_the_mean_at_O_eV": -0.1}, "hydrogen_is": "two H on metals", "hydrogen": [{"nearest_O_Å": 2.663, "its_metals": "Zn at 1.71 Å (3 O), In at 1.94 Å (4 O), Zn at 1.98 Å (3 O)", "other_H_Å": 2.116, "Bader_charge_e": -0.47}, {"nearest_O_Å": 2.452, "its_metals": "Zn at 1.58 Å (3 O), Zn at 1.78 Å (4 O)", "other_H_Å": 2.116, "Bader_charge_e": -0.42}]}, "search": "31 relaxations at neighbouring places, 16 NEBs and 23 saddles", "ionising": "It can give electrons to the conduction band, as it becomes one H on metal and a hydroxyl. In r²SCAN the lowest such way found has its top 1.39 eV over the start. That is only an upper bound, and has no rate, since the band lies well over its true edge at this k-point.", "hops": [{"hop": "H moves among the metals", "saddles_on_the_way": 1, "H_moves_Å": [0.38, 3.93], "film's_change": {"furthest_move": "Zn by 1.00 Å", "move_over_0.5_Å": "1 Zn and 1 O", "bonds_broken": "1 Zn–O", "bonds_made": "1 Zn–O"}, "saddle": {"its_unstable_mode_moves_most": "H", "hydrogen": [{"nearest_O_Å": 2.74, "its_metals": "Zn at 1.71 Å (3 O), Zn at 1.90 Å (3 O), In at 2.04 Å (4 O)", "other_H_Å": 3.955, "Bader_charge_e": -0.48}, {"nearest_O_Å": 2.389, "its_metals": "Zn at 1.60 Å (3 O), In at 2.36 Å (5 O)", "other_H_Å": 3.955, "Bader_charge_e": -0.41}], "atoms_within_3.5_Å_of_the_moving_H_xyz": "H 0.00 0.00 0.00; Zn 0.26 0.11 1.57; In 0.91 -1.70 -1.35; O 1.88 0.17 -1.47; Zn -0.22 2.41 0.20; O -1.22 -1.55 -1.43; O -1.44 -0.89 1.92; O 1.35 1.80 1.24; Zn -2.00 0.25 -1.63; O -1.10 1.96 -1.45; Zn -1.46 -2.21 0.43; Zn 0.69 1.67 -2.22; In 2.99 1.22 0.07; O 0.36 -3.22 0.19; O 1.14 -0.89 2.97; Zn -3.10 0.01 1.48", "imaginary_wavenumber_cm⁻¹": 304}, "end": {"hydrogen_is": "two H on metals", "hydrogen": [{"nearest_O_Å": 2.747, "its_metals": "Zn at 1.71 Å (3 O), Zn at 1.86 Å (3 O), In at 2.11 Å (4 O)", "other_H_Å": 5.254, "Bader_charge_e": -0.48}, {"nearest_O_Å": 2.513, "its_metals": "Zn at 1.64 Å (3 O), In at 1.99 Å (5 O)", "other_H_Å": 5.254, "Bader_charge_e": -0.45}]}, "end_over_the_start_eV": {"r²SCAN": 0.59, "HSE06": 0.65, "DD-PBE0": 0.65, "HISS": 0.75}, "barrier_eV": {"r²SCAN": 1.01, "HSE06": 1.11, "DD-PBE0": 1.11, "HISS": 1.28, "HSE06, relaxed": 1.11}, "barrier's_range_across_methods": {"eV": 0.26, "percent_of_their_mean": 24}, "zero-point_change_eV": -0.07, "rates": {"100 °C": {"prefactor_THz": 98.0, "log10_of_the_rate_per_second": {"r²SCAN": 0.3, "HSE06": -0.9, "DD-PBE0": -1.0, "HISS": -3.3, "HSE06, relaxed": -1.0}, "range_in_decades": 3.6, "H's_rate_over_D's": 1.7}, "250 °C": {"prefactor_THz": 67.0, "log10_of_the_rate_per_second": {"r²SCAN": 4.0, "HSE06": 3.2, "DD-PBE0": 3.1, "HISS": 1.5, "HSE06, relaxed": 3.2}, "range_in_decades": 2.6, "H's_rate_over_D's": 1.5}, "400 °C": {"prefactor_THz": 56.0, "log10_of_the_rate_per_second": {"r²SCAN": 6.2, "HSE06": 5.5, "DD-PBE0": 5.4, "HISS": 4.2, "HSE06, relaxed": 5.5}, "range_in_decades": 2.0, "H's_rate_over_D's": 1.4}}, "notes": ["At the end, relaxing in HSE06 led to another structure, with a move of 0.7 Å, so that has no value."]}, {"hop": "from two H on metals to H₂", "saddles_on_the_way": 2, "H_moves_Å": [2.01, 1.15], "film's_change": {"furthest_move": "Zn by 0.94 Å", "move_over_0.5_Å": "1 Zn", "bonds_broken": "1 Zn–O", "bonds_made": "1 Zn–O"}, "saddle": {"its_unstable_mode_moves_most": "H", "hydrogen": [{"nearest_O_Å": 2.647, "its_metals": "Zn at 1.88 Å (3 O), In at 2.31 Å (4 O)", "other_H_Å": 0.916, "Bader_charge_e": -0.09}, {"nearest_O_Å": 2.578, "its_metals": "Zn at 1.67 Å (3 O)", "other_H_Å": 0.916, "Bader_charge_e": -0.24}], "atoms_within_3.5_Å_of_the_moving_H_xyz": "H 0.00 0.00 0.00; H 0.85 0.06 -0.34; Zn -0.94 -1.60 -0.30; In -1.96 0.92 0.79; Zn 0.25 0.04 2.33; Zn 1.77 0.84 -1.49; O -1.35 1.97 -1.14; O 0.87 -2.51 -0.20; O 2.07 0.18 2.05; O -1.37 -1.42 -2.16; Zn 2.53 -1.55 -0.51; Zn -1.97 0.49 -2.31; O -0.82 1.70 2.44; O 1.06 0.25 -3.24; Zn 0.11 3.23 -1.28; O -0.81 -1.25 3.15", "imaginary_wavenumber_cm⁻¹": 218}, "end": {"hydrogen_is": "H₂", "hydrogen": [{"nearest_O_Å": 2.498, "its_metals": "Zn at 1.96 Å (3 O)", "other_H_Å": 0.765, "Bader_charge_e": -0.07}, {"nearest_O_Å": 2.069, "its_metals": "Zn at 1.97 Å (3 O)", "other_H_Å": 0.765, "Bader_charge_e": 0.05}], "trapped_electrons": {"of_the_highest_filled_level": "Zn with 3 O has 16% (and gains 0.44 e), In with 4 O has 14% (and gains 0.53 e)", "closest_of_those_metals": "Zn–In at 2.79 Å, against 3.45 in the perfect film"}}, "end_over_the_start_eV": {"r²SCAN": 0.83, "HSE06": 0.9, "DD-PBE0": 0.92, "HISS": 1.21, "HSE06, relaxed": 0.9}, "barrier_eV": {"r²SCAN": 1.08, "HSE06": 1.23, "DD-PBE0": 1.25, "HISS": 1.55, "HSE06, relaxed": 1.23}, "barrier's_range_across_methods": {"eV": 0.47, "percent_of_their_mean": 37}, "zero-point_change_eV": -0.09, "rates": {"100 °C": {"prefactor_THz": 81.0, "log10_of_the_rate_per_second": {"HSE06": -2.6, "DD-PBE0": -3.0, "HISS": -7.0, "HSE06, relaxed": -2.7}, "range_in_decades": 4.3, "H's_rate_over_D's": 1.5}, "250 °C": {"prefactor_THz": 52.0, "log10_of_the_rate_per_second": {"HSE06": 1.9, "DD-PBE0": 1.7, "HISS": -1.2, "HSE06, relaxed": 1.9}, "range_in_decades": 3.1, "H's_rate_over_D's": 1.3}, "400 °C": {"prefactor_THz": 43.0, "log10_of_the_rate_per_second": {"HSE06": 4.5, "DD-PBE0": 4.3, "HISS": 2.1, "HSE06, relaxed": 4.4}, "range_in_decades": 2.4, "H's_rate_over_D's": 1.2}}, "notes": ["At the saddle, in r²SCAN, the highest filled level lies over the conduction edge or within 0.3 eV of it, so in a larger cell the band may take its electrons.", "At the end, in r²SCAN, the highest filled level lies over the conduction edge or within 0.3 eV of it, so in a larger cell the band may take its electrons."]}, {"hop": "from two H on metals to one H on metal and a hydroxyl", "saddles_on_the_way": 2, "H_moves_Å": [2.29, 0.16], "film's_change": {"furthest_move": "Zn by 0.71 Å", "move_over_0.5_Å": "2 Zn", "bonds_broken": "2 Zn–O", "bonds_made": "1 Zn–O"}, "saddle": {"its_unstable_mode_moves_most": "H", "hydrogen": [{"nearest_O_Å": 1.339, "next_O_Å": 2.31, "between_those_O_Å": 2.9, "nearest_O's_metals": "Zn at 2.19 Å (5 O), In at 2.21 Å (6 O), In at 2.29 Å (4 O), In at 2.35 Å (5 O)", "its_metals": "Zn at 1.93 Å (3 O), In at 1.96 Å (4 O)", "other_H_Å": 3.085, "Bader_charge_e": 0.01}, {"nearest_O_Å": 2.501, "its_metals": "Zn at 1.58 Å (3 O), Zn at 1.98 Å (3 O)", "other_H_Å": 3.085, "Bader_charge_e": -0.43}], "atoms_within_3.5_Å_of_the_moving_H_xyz": "H 0.00 0.00 0.00; O -1.17 0.26 0.59; Zn 1.29 -0.69 -1.26; In 0.15 1.94 -0.23; O -0.29 -2.19 -0.68; Zn 0.74 -2.14 1.00; O 1.32 -0.53 2.11; In -2.02 -1.03 -1.17; Zn 2.35 0.70 1.14; Zn -0.64 -0.39 2.61; H 2.73 0.66 -1.27; O 1.36 2.42 1.41; O -1.74 0.59 -2.55; O 0.73 -0.67 -3.11; O -0.58 -2.38 2.48", "imaginary_wavenumber_cm⁻¹": 1487}, "end": {"hydrogen_is": "one H on metal and a hydroxyl", "hydrogen": [{"nearest_O_Å": 0.967, "next_O_Å": 2.27, "between_those_O_Å": 2.83, "nearest_O's_metals": "In at 2.17 Å (6 O), In at 2.27 Å (4 O), In at 2.32 Å (5 O)", "other_H_Å": 4.456, "Bader_charge_e": 0.55}, {"nearest_O_Å": 2.331, "its_metals": "Zn at 1.56 Å (3 O), Zn at 1.89 Å (4 O), Zn at 2.06 Å (3 O)", "other_H_Å": 4.456, "Bader_charge_e": -0.43}], "trapped_electrons": {"of_the_highest_filled_level": "In with 4 O has 13% (and gains 0.53 e), Zn with 3 O has 12% (and gains 0.39 e), Zn with 3 O has 7% (and gains 0.21 e)", "closest_of_those_metals": "In–Zn at 2.63 Å, against 2.87 in the perfect film"}}, "end_over_the_start_eV": {"r²SCAN": 0.55, "HSE06": 0.56, "DD-PBE0": 0.57, "HISS": 0.84, "HSE06, relaxed": 0.55}, "barrier_eV": {"r²SCAN": 1.53, "HSE06": 1.61, "DD-PBE0": 1.63, "HISS": 2.0, "HSE06, relaxed": 1.6}, "barrier's_range_across_methods": {"eV": 0.47, "percent_of_their_mean": 28}, "zero-point_change_eV": -0.15, "rates": {"100 °C": {"prefactor_THz": 53000.0, "log10_of_the_rate_per_second": {"HSE06": -5.0, "DD-PBE0": -5.3, "HISS": -10.3, "HSE06, relaxed": -4.9}, "range_in_decades": 5.4, "H's_rate_over_D's": 8.9}, "250 °C": {"prefactor_THz": 6200.0, "log10_of_the_rate_per_second": {"HSE06": 0.3, "DD-PBE0": 0.1, "HISS": -3.5, "HSE06, relaxed": 0.4}, "range_in_decades": 3.9, "H's_rate_over_D's": 2.8}, "400 °C": {"prefactor_THz": 3100.0, "log10_of_the_rate_per_second": {"HSE06": 3.4, "DD-PBE0": 3.3, "HISS": 0.5, "HSE06, relaxed": 3.5}, "range_in_decades": 3.0, "H's_rate_over_D's": 2.1}}, "notes": ["At the saddle, in r²SCAN, the highest filled level lies over the conduction edge or within 0.3 eV of it, so in a larger cell the band may take its electrons.", "At the end, in r²SCAN, the highest filled level lies over the conduction edge or within 0.3 eV of it, so in a larger cell the band may take its electrons.", "Its prefactor is unusually large, as the modes are much softer at the saddle. The harmonic rate may be too high, or another of its saddles may limit it."]}]}], "note_on_the_runs": "A run of rough relaxations has up to four, with the time of all and the steps of the longest.", "run_times": ["rough r²SCAN relaxations of a search, in our DFT code, 8 runs (151 atoms): 235 to 656 s each on 4 vCPUs (AMD EPYC, Intel Xeon).", "rough r²SCAN bands, with their saddles and descents, in our DFT code, 16 runs (151 atoms): 275 to 1,596 s each on 8 vCPUs (AMD EPYC, Intel Xeon).", "r²SCAN saddle search and single point, in our DFT code, 4 runs (151 atoms): 221 to 606 s each on 8 vCPUs (Intel Xeon).", "single points in HSE06, DD-PBE0, HISS, with the search for lower states, in our DFT code, 6 runs (151 atoms): 37 to 89 s each on one H100.", "HSE06 saddle search and single point, in our DFT code, 3 runs (151 atoms): 23 to 30 s each on one H100.", "r²SCAN relaxation and single point, in our DFT code, 3 runs (151 atoms): 305 to 508 s each on 8 vCPUs (Intel Xeon).", "HSE06 relaxation and single point, in our DFT code, 3 runs (151 atoms): 22 to 40 s each on one H100.", "the whole cell's rough r²SCAN force constants, by finite differences, in our DFT code, 4 runs (151 atoms): 147 to 167 s each on one H100."]}